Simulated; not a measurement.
{"subject": "Diffusion of Pb along the Σ11 (113)[1-10] symmetric tilt boundary of Rh (fcc)", "series": ["Solutes and the host's own atoms diffusing along the Σ11 (113)[1-10] symmetric tilt boundary of Rh (fcc), in which the moving element changes", "Diffusion of Pb along grain boundaries of Rh (fcc), in which the boundary changes", "Diffusion of Pb along the Σ11 (113)[1-10] symmetric tilt boundary of metals, in which the host changes"], "method": "Plane-wave PAW r²SCAN, at a cutoff of 450 eV, with no spin–orbit coupling, zero-point energy, tunnelling or entropy. The periodic cell has 168 sites and one defect, 8.9 Å from its images. Its size is fixed, as are the atoms at its second boundary, 13.9 Å away. The perfect crystal's cell has 108 sites, and meshes that are about as dense. A learned potential proposed the defect's forms and the hops between them, some of several atoms at once, within about 4.5 Å of the boundary. An optimiser of ours then relaxed on r²SCAN's forces the forms that might be lowest, and the forms and saddles of the lowest routes, aiming at 0.03 eV/Å, on 5 k-points and with a Gaussian smearing of 0.25 eV. Those runs had no spin. It passed by those of the host's hops that the potential, corrected by the case's DFT results, put about 0.3 eV or more under their route's top. Hops in which atoms pass from site to site in a ring round the cell were left out. Each relaxed hop was traced from end to end, in steps that move no atom by more than about 1 Å, so a short one may have no points but its ends and its top. No frequencies were calculated. Each energy is a single point on 24 k-points, with a search for lower electronic states, extrapolated from a smearing of 0.15 eV. There the program solves a few k-points and interpolates to the rest, and the search's trials take a coarser mesh. The other methods are such single points on r²SCAN's deciding structures, on 24 k-points, scaled to their own volume of Rh: PBEsol (360 eV, lengths × 0.9943) and RPBE (360 eV, lengths × 1.0142). Lengths, charges and moments are r²SCAN's. A route is a chain of hops that carries Pb on without end, at least partly along the named direction, and its migration barrier is its highest point over that defect's lowest form. A guest and its vacancy or extra atom travel together, within about half the cell's width, so routes on which they part are left out. Each activation energy counts from the lowest state in its own cell, so where the boundary binds the mover it can have a higher one than the crystal and still carry more. An activation energy adds the cost of forming that defect from the lowest state of Pb in the same cell, with the host's atoms taken from or given to the perfect crystal.", "known_errors": "In random cases without a gap, a second search, twice as hard and on another potential, changed the easiest direction's value by 0.03 eV on average (2% of the mean value), and by over 0.1 eV in 4 of 32, and the other direction's by 0.02 eV on average (1% of the mean value), and by over 0.1 eV in 3 of 32. In tests, mostly of metals' grain boundaries, a new search in a cell of about twice the area changed the easiest direction's value by 0.15 eV on average (8% of the mean value), and by over 0.1 eV in 7 of 12, and the other direction's by 0.13 eV on average (6% of the mean value), and by over 0.1 eV in 3 of 11. One ordered boundary or interface at 0 K isn't a real one, which is more disordered and has many routes.", "lab_check": "This sort missed its lab check, of activation energies in metals. Differences between guests in one metal were off by 0.41 eV, or 148% of their measured size. Differences between metals' self-diffusion were off by 0.50 eV, or 54% of their measured size. Most guests' measurements are of the triple product, which includes segregation, and were compared with the route's top over the guest in the perfect crystal. The median of three of our higher-energy boundaries stood for a polycrystal. Each was taken in its easiest direction, though a real polycrystal needs the harder ones too.", "clean_boundary": {"method": "r²SCAN", "crystal": "fcc", "sigma": 11, "disorientation_deg": 50.48, "energy_J_m2": 0.515, "excess_volume_A": 0.12, "work_of_separation_J_m2": 4.86, "roomiest_hole_radius_A": 2.05, "roomiest_hole_radius_in_the_bulk_A": 1.9, "repeat_in_coincidence_cells": 1, "found_by": "A search of 3,020 trials on interatomic potentials, ranked by the learned PET-MAD, varied the grains' slide, the boundary's number of atoms and its repeat, at the crystal's composition. r²SCAN relaxed the lowest candidates, and this is the lowest of those that ended soundly, or the simplest that ties with it."}, "in_the_perfect_crystal": [{"defect": "Pb on a site", "searched": {"PET-MAD": {"starts": 5, "forms": 1}, "r²SCAN": {"forms": 1}}, "forms": [{"form": "A", "Pb": {"neighbours_A": {"Rh": [2.76, 2.76, 2.76, 2.76, 2.76, 2.76, 2.76, 2.76, 2.76, 2.76, 2.76, 2.76]}, "next_atom_beyond_those_A": 3.8, "Voronoi_volume_A3": 14.8, "from_the_nearest_Rh_site_A": 0.0, "Bader_charge_e": 0.6}, "over_the_lowest_form_eV": {"r²SCAN": 0.0}}], "lowest_form_over_the_lowest_state_of_Pb_here_eV": {"r²SCAN": 0.0, "PBEsol": 0.0, "RPBE": 0.0}}, {"defect": "Pb in place of Rh, with one Rh vacancy", "searched": {"PET-MAD": {"starts": 20, "forms": 4, "paths": 8}, "r²SCAN": {"forms": 2, "paths": 2}}, "forms": [{"form": "A", "Pb": {"neighbours_A": {"Rh": [2.68, 2.68, 2.69, 2.69, 2.76, 2.76, 2.84, 2.84, 2.84, 2.84, 2.92]}, "next_atom_beyond_those_A": 3.63, "Voronoi_volume_A3": 16.4, "from_the_nearest_Rh_site_A": 0.21, "Bader_charge_e": 0.59}, "emptiest_Rh_site_before_it_was_emptied": {"neighbours_A": {"Rh": [2.69, 2.69, 2.69, 2.69, 2.69, 2.69, 2.69, 2.69, 2.69, 2.69, 2.69, 2.69]}, "next_atom_beyond_those_A": 3.8, "Voronoi_volume_A3": 13.7}, "nearest_atom_to_that_site_now_A": 2.48, "Pb_to_that_A": 2.48, "over_the_lowest_form_eV": {"r²SCAN": 0.0}}, {"form": "B", "Pb": {"neighbours_A": {"Rh": [2.75, 2.75, 2.75, 2.75, 2.75, 2.76, 2.76, 2.76, 2.77, 2.77, 2.78, 2.78]}, "next_atom_beyond_those_A": 3.79, "Voronoi_volume_A3": 14.9, "from_the_nearest_Rh_site_A": 0.01, "Bader_charge_e": 0.59}, "emptiest_Rh_site_before_it_was_emptied": {"neighbours_A": {"Rh": [2.69, 2.69, 2.69, 2.69, 2.69, 2.69, 2.69, 2.69, 2.69, 2.69, 2.69, 2.69]}, "next_atom_beyond_those_A": 3.8, "Voronoi_volume_A3": 13.7}, "nearest_atom_to_that_site_now_A": 2.59, "Pb_to_that_A": 4.64, "over_the_lowest_form_eV": {"r²SCAN": 0.48}}], "lowest_form_over_the_lowest_state_of_Pb_here_eV": {"r²SCAN": 1.3, "PBEsol": 1.5, "RPBE": 1.2}, "main_hops": [{"hop": 1, "between_forms": ["A", "A"], "atoms_that_move_A": [["Pb", 2.27]], "Pb_at_the_top": {"neighbours_A": {"Rh": [2.53, 2.53, 2.53, 2.53]}, "next_atom_beyond_those_A": 3.0, "Voronoi_volume_A3": 18.2, "Bader_charge_e": 0.68}, "top_over_its_two_ends_eV": {"r²SCAN": [0.67, 0.67]}, "top_over_the_lowest_form_eV": {"r²SCAN": 0.67}}, {"hop": 2, "between_forms": ["A", "B"], "atoms_that_move_A": [["Rh", 2.56]], "Rh_at_the_top": {"neighbours_A": {"Rh": [2.45, 2.46, 2.47, 2.48]}, "next_atom_beyond_those_A": 2.86, "Voronoi_volume_A3": 17.2, "Bader_charge_e": 0.06}, "top_over_its_two_ends_eV": {"r²SCAN": [1.94, 1.47]}, "top_over_the_lowest_form_eV": {"r²SCAN": 1.94}}], "lowest_route_in_any_direction": {"hops_in_a_repeat": 7, "repeat_A": 2.69, "highest_hop": 2, "migration_barrier_eV": {"r²SCAN": 1.94, "PBEsol": 2.08, "RPBE": 1.8}}}, {"defect": "Pb as an interstitial, or on a site beside an interstitial Rh atom", "not_calculated": "The learned potential put this defect's forms, and any routes that it found, over 1 eV above another's."}], "at_the_boundary": [{"defect": "Pb on a site", "searched": {"PET-MAD": {"starts": 20, "forms": 4}, "r²SCAN": {"forms": 2}}, "forms": [{"form": "A", "Pb": {"height_A": 0.0, "neighbours_A": {"Rh": [2.75, 2.75, 2.77, 2.77, 2.78, 2.78, 2.78, 2.78, 2.85, 2.85, 2.85, 2.85]}, "next_atom_beyond_those_A": 3.78, "Voronoi_volume_A3": 15.7, "from_the_nearest_Rh_site_A": 0.07, "Bader_charge_e": 0.59}, "over_the_lowest_form_eV": {"r²SCAN": 0.0}}], "lowest_form_over_the_lowest_state_of_Pb_here_eV": {"r²SCAN": 0.0, "PBEsol": 0.0, "RPBE": 0.0}}, {"defect": "Pb in place of Rh, with one Rh vacancy", "searched": {"PET-MAD": {"starts": 103, "forms": 79, "paths": 284}, "r²SCAN": {"forms": 12, "paths": 10, "further_tops_looked_at": 5}}, "forms": [{"form": "A", "Pb": {"height_A": 0.09, "neighbours_A": {"Rh": [2.56, 2.65, 2.66]}, "next_atom_beyond_those_A": 2.94, "Voronoi_volume_A3": 19.1, "from_the_nearest_Rh_site_A": 1.18, "Bader_charge_e": 0.68}, "emptiest_Rh_site_before_it_was_emptied": {"height_A": 1.27, "neighbours_A": {"Rh": [2.53, 2.65, 2.65, 2.65, 2.65, 2.66, 2.69, 2.69, 2.74, 2.74, 2.74]}, "next_atom_beyond_those_A": 3.69, "Voronoi_volume_A3": 14.1}, "nearest_atom_to_that_site_now_A": 1.36, "Pb_to_that_A": 1.36, "over_the_lowest_form_eV": {"r²SCAN": 0.0}}, {"form": "B", "Pb": {"height_A": 1.21, "neighbours_A": {"Rh": [2.58, 2.64, 2.65, 2.71, 2.75, 2.79, 2.88, 2.9, 2.94, 3.03]}, "next_atom_beyond_those_A": 3.35, "Voronoi_volume_A3": 17.1, "from_the_nearest_Rh_site_A": 0.33, "Bader_charge_e": 0.6}, "emptiest_Rh_site_before_it_was_emptied": {"height_A": 1.27, "neighbours_A": {"Rh": [2.53, 2.65, 2.65, 2.65, 2.65, 2.66, 2.69, 2.69, 2.74, 2.74, 2.74]}, "next_atom_beyond_those_A": 3.69, "Voronoi_volume_A3": 14.1}, "nearest_atom_to_that_site_now_A": 2.36, "Pb_to_that_A": 2.36, "over_the_lowest_form_eV": {"r²SCAN": 0.57}}, {"form": "C", "Pb": {"height_A": 0.06, "neighbours_A": {"Rh": [2.72, 2.72, 2.75, 2.77, 2.79, 2.8, 2.81, 2.82, 2.83, 2.84, 2.85]}, "next_atom_beyond_those_A": 3.76, "Voronoi_volume_A3": 16.6, "from_the_nearest_Rh_site_A": 0.1, "Bader_charge_e": 0.56}, "emptiest_Rh_site_before_it_was_emptied": {"height_A": 1.27, "neighbours_A": {"Rh": [2.53, 2.65, 2.65, 2.65, 2.65, 2.66, 2.69, 2.69, 2.74, 2.74, 2.74]}, "next_atom_beyond_those_A": 3.69, "Voronoi_volume_A3": 14.1}, "nearest_atom_to_that_site_now_A": 2.47, "Pb_to_that_A": 2.65, "over_the_lowest_form_eV": {"r²SCAN": 0.58}}, {"form": "D", "Pb": {"height_A": 1.15, "neighbours_A": {"Rh": [2.56, 2.7, 2.7, 2.74, 2.75, 2.79, 2.83, 2.85, 2.86, 2.86]}, "next_atom_beyond_those_A": 3.5, "Voronoi_volume_A3": 17.0, "from_the_nearest_Rh_site_A": 0.2, "Bader_charge_e": 0.58}, "emptiest_Rh_site_before_it_was_emptied": {"height_A": 0.0, "neighbours_A": {"Rh": [2.69, 2.69, 2.72, 2.72, 2.72, 2.72, 2.74, 2.74, 2.74, 2.74, 2.74, 2.74]}, "next_atom_beyond_those_A": 3.84, "Voronoi_volume_A3": 14.5}, "nearest_atom_to_that_site_now_A": 2.55, "Pb_to_that_A": 2.55, "over_the_lowest_form_eV": {"r²SCAN": 0.92}}, {"form": "E", "Pb": {"height_A": 1.21, "neighbours_A": {"Rh": [2.59, 2.73, 2.74, 2.74, 2.75, 2.76, 2.77, 2.78, 2.79, 2.81, 2.81]}, "next_atom_beyond_those_A": 3.68, "Voronoi_volume_A3": 15.4, "from_the_nearest_Rh_site_A": 0.06, "Bader_charge_e": 0.57}, "emptiest_Rh_site_before_it_was_emptied": {"height_A": 1.27, "neighbours_A": {"Rh": [2.53, 2.65, 2.65, 2.65, 2.65, 2.66, 2.69, 2.69, 2.74, 2.74, 2.74]}, "next_atom_beyond_those_A": 3.69, "Voronoi_volume_A3": 14.1}, "nearest_atom_to_that_site_now_A": 2.39, "Pb_to_that_A": 3.64, "over_the_lowest_form_eV": {"r²SCAN": 1.05}}, {"form": "F", "Pb": {"height_A": 1.21, "neighbours_A": {"Rh": [2.59, 2.73, 2.74, 2.76, 2.76, 2.76, 2.76, 2.78, 2.79, 2.8, 2.83]}, "next_atom_beyond_those_A": 3.64, "Voronoi_volume_A3": 15.4, "from_the_nearest_Rh_site_A": 0.07, "Bader_charge_e": 0.58}, "emptiest_Rh_site_before_it_was_emptied": {"height_A": 0.0, "neighbours_A": {"Rh": [2.69, 2.69, 2.72, 2.72, 2.72, 2.72, 2.74, 2.74, 2.74, 2.74, 2.74, 2.74]}, "next_atom_beyond_those_A": 3.84, "Voronoi_volume_A3": 14.5}, "nearest_atom_to_that_site_now_A": 2.64, "Pb_to_that_A": 3.79, "over_the_lowest_form_eV": {"r²SCAN": 1.32}}], "lowest_form_over_the_lowest_state_of_Pb_here_eV": {"r²SCAN": 0.65, "PBEsol": 0.76, "RPBE": 0.54}, "main_hops": [{"hop": 1, "between_forms": ["D", "C"], "atoms_that_move_A": [["Pb", 2.46]], "Pb_at_the_top": {"height_A": 0.7, "neighbours_A": {"Rh": [2.52, 2.52, 2.54, 2.62, 2.92, 2.92, 2.97]}, "next_atom_beyond_those_A": 3.4, "Voronoi_volume_A3": 18.9, "Bader_charge_e": 0.65}, "top_over_its_two_ends_eV": {"r²SCAN": [0.63, 0.96]}, "top_over_the_lowest_form_eV": {"r²SCAN": 1.54}}, {"hop": 2, "between_forms": ["A", "E"], "atoms_that_move_A": [["Rh", 2.65], ["Pb", 1.3]], "Pb_at_the_top": {"height_A": 1.16, "neighbours_A": {"Rh": [2.57, 2.69, 2.72, 2.72, 2.75, 2.77, 2.78, 2.79, 2.81, 2.82, 2.91]}, "next_atom_beyond_those_A": 3.53, "Voronoi_volume_A3": 15.5, "Bader_charge_e": 0.59}, "top_over_its_two_ends_eV": {"r²SCAN": [1.75, 0.7]}, "top_over_the_lowest_form_eV": {"r²SCAN": 1.75}}, {"hop": 3, "between_forms": ["B", "one that isn't listed"], "atoms_that_move_A": [["Rh", 2.63]], "Rh_at_the_top": {"height_A": 0.76, "neighbours_A": {"Rh": [2.4, 2.42, 2.46, 2.63, 2.78, 2.82, 2.86]}, "next_atom_beyond_those_A": 3.32, "Voronoi_volume_A3": 17.5, "Bader_charge_e": 0.03}, "top_over_the_lowest_form_eV": {"r²SCAN": 2.35}}, {"hop": 4, "between_forms": ["one that isn't listed", "F"], "atoms_that_move_A": [["Rh", 2.66]], "Rh_at_the_top": {"height_A": 0.04, "neighbours_A": {"Rh": [2.49, 2.55, 2.6, 2.62, 2.77, 2.92, 2.96], "Pb": [2.72]}, "next_atom_beyond_those_A": 3.32, "Voronoi_volume_A3": 18.0, "Bader_charge_e": -0.02}, "top_over_the_lowest_form_eV": {"r²SCAN": 2.37}}, {"hop": 5, "between_forms": ["B", "F"], "atoms_that_move_A": [["Rh", 2.7]], "Rh_at_the_top": {"height_A": 0.69, "neighbours_A": {"Rh": [2.35, 2.46, 2.55, 2.69, 2.87], "Pb": [2.93]}, "next_atom_beyond_those_A": 3.28, "Voronoi_volume_A3": 18.2, "Bader_charge_e": 0.05}, "top_over_its_two_ends_eV": {"r²SCAN": [1.86, 1.1]}, "top_over_the_lowest_form_eV": {"r²SCAN": 2.42}}], "lowest_route_along_[1-10]": {"hops_in_a_repeat": 5, "repeat_A": {"[1-10]": 2.69, "[33-2]": 0.0}, "highest_hop": 2, "migration_barrier_eV": {"r²SCAN": 1.75, "PBEsol": 1.87, "RPBE": 1.67}}, "lowest_route_along_[33-2]": {"hops_in_a_repeat": 10, "repeat_A": {"[1-10]": 1.34, "[33-2]": 4.46}, "highest_hop": 5, "migration_barrier_eV": {"r²SCAN": 2.42, "PBEsol": 2.61, "RPBE": 2.29}}}, {"defect": "Pb as an interstitial, or on a site beside an interstitial Rh atom", "not_calculated": "The learned potential put this defect's forms, and any routes that it found, over 1 eV above another's."}], "result": {"in the perfect crystal": {"carried_in_r²SCAN_by": "Pb in place of Rh, with one Rh vacancy", "activation_energy_eV": {"r²SCAN": 3.24, "PBEsol": 3.58, "RPBE": 3.0}}, "along [1-10]": {"carried_in_r²SCAN_by": "Pb in place of Rh, with one Rh vacancy", "activation_energy_eV": {"r²SCAN": 2.39, "PBEsol": 2.63, "RPBE": 2.21}}, "along [33-2]": {"carried_in_r²SCAN_by": "Pb in place of Rh, with one Rh vacancy", "activation_energy_eV": {"r²SCAN": 3.07, "PBEsol": 3.37, "RPBE": 2.82}}, "segregation_energy_eV_negative_if_bound": {"r²SCAN": -0.49, "PBEsol": -0.51, "RPBE": -0.46}, "easiest_top_over_the_lowest_state_in_the_perfect_crystal_eV": {"r²SCAN": 1.9, "PBEsol": 2.11, "RPBE": 1.75}, "easiest_direction_less_the_perfect_crystal_eV": {"r²SCAN": -0.85, "PBEsol": -0.95, "RPBE": -0.79}, "agreement": "The methods agree on the sign. In r²SCAN, PBEsol and RPBE the activation energy is lower along the boundary. They span 0.16 eV, or 17% of the largest.", "with_the_segregation_energy_counted": {"about": "That difference plus the segregation energy is the change in the activation energy of the flux of Pb, while it's dilute and in equilibrium with the perfect crystal. A strongly bound one soon fills its sites, and then gains less.", "easiest_direction_less_the_perfect_crystal_eV": {"r²SCAN": -1.34, "PBEsol": -1.46, "RPBE": -1.25}, "agreement": "The methods agree on the sign. In r²SCAN, PBEsol and RPBE that flux has a lower activation energy along the boundary. They span 0.21 eV, or 14% of the largest."}, "log10_rates": {"about": "The common logarithm of (kT/h) exp(−E/kT), per second, with that activation energy as E. The prefactor is assumed, and entropies and correlation are left out, so it may be off by a few powers of ten.", "at_100_C": {"easiest direction": {"r²SCAN": -19.4, "PBEsol": -22.6, "RPBE": -17.0, "spread": 5.6}, "perfect crystal": {"r²SCAN": -30.9, "PBEsol": -35.5, "RPBE": -27.6, "spread": 7.9}}, "at_400_C": {"easiest direction": {"r²SCAN": -4.7, "PBEsol": -6.5, "RPBE": -3.4, "spread": 3.1}, "perfect crystal": {"r²SCAN": -11.1, "PBEsol": -13.7, "RPBE": -9.3, "spread": 4.4}}}}, "structures": {"of": "Pb in place of Rh, with one Rh vacancy, at the boundary, relaxed in r²SCAN", "cell_A": [[9.4061, 4.4566, 0.0], [0.0, 8.9132, 0.0], [0.0, 0.0, 27.7499]], "boundary_at_z_A": 13.87, "symbols": "Rh Rh Rh Rh Rh Rh Rh Rh Rh Rh Rh Rh Rh Rh Rh Rh Rh Rh Rh Rh Rh Rh Rh Rh Rh Rh Rh Rh Rh Rh Rh Rh Rh Rh Rh Rh Rh Rh Rh Rh Rh Rh Rh Rh Rh Rh Rh Rh Rh Rh Rh Rh Rh Rh Rh Rh Rh Rh Rh Rh Rh Rh Rh Rh Rh Rh Rh Rh Rh Rh Rh Rh Rh Rh Rh Rh Rh Rh Rh Rh Rh Rh Rh Rh Rh Rh Rh Rh Rh Rh Rh Rh Rh Rh Rh Rh Rh Rh Rh Rh Rh Rh Rh Rh Rh Rh Rh Rh Rh Rh Rh Rh Rh Rh Rh Rh Rh Rh Rh Rh Rh Rh Rh Rh Rh Rh Rh Rh Rh Rh Rh Rh Rh Rh Rh Rh Rh Rh Rh Rh Rh Rh Rh Rh Rh Rh Rh Rh Rh Rh Rh Rh Rh Rh Rh Rh Rh Rh Rh Rh Rh Rh Rh Rh Rh Rh Pb", "lowest_form_A": [[1.34, 3.24, 0.0], [2.69, 1.21, 1.27], [2.69, 1.21, 26.48], [2.69, 7.7, 0.0], [4.03, 5.67, 1.27], [4.03, 5.67, 26.48], [4.03, 12.15, 0.0], [5.38, 10.12, 1.27], [5.38, 10.12, 26.48], [5.38, 7.7, 0.0], [6.72, 5.67, 1.27], [6.72, 5.67, 26.48], [6.72, 12.15, 0.0], [8.06, 10.12, 1.27], [8.06, 10.12, 26.48], [8.06, 7.7, 0.0], [9.41, 5.67, 1.27], [9.41, 5.67, 26.48], [9.41, 12.15, 0.0], [10.75, 10.12, 1.27], [10.75, 10.12, 26.48], [2.69, 3.65, 2.33], [1.34, 1.63, 3.51], [1.34, 4.05, 4.65], [2.68, 2.03, 5.79], [1.34, 0.0, 6.94], [1.34, 2.44, 8.1], [2.68, 0.42, 9.23], [2.66, 2.84, 10.39], [1.34, 0.84, 11.56], [2.77, 1.12, 13.87], [1.34, 0.84, 16.18], [2.66, 2.84, 17.36], [2.68, 0.42, 18.52], [1.34, 2.44, 19.65], [1.34, 0.0, 20.81], [2.68, 2.03, 21.96], [1.34, 4.05, 23.1], [1.34, 1.63, 24.24], [2.69, 3.65, 25.42], [4.03, 8.11, 2.33], [2.69, 6.08, 3.51], [2.69, 8.51, 4.65], [4.03, 6.48, 5.79], [2.68, 4.46, 6.94], [2.69, 6.89, 8.09], [4.03, 4.86, 9.24], [4.03, 7.29, 10.36], [2.67, 5.25, 11.55], [2.71, 7.72, 12.59], [4.02, 5.67, 13.87], [2.71, 7.72, 15.16], [2.68, 5.26, 16.2], [4.03, 7.29, 17.39], [4.03, 4.86, 18.51], [2.69, 6.89, 19.66], [2.68, 4.46, 20.81], [4.03, 6.48, 21.96], [2.69, 8.51, 23.1], [2.69, 6.08, 24.24], [4.03, 8.1, 25.42], [5.37, 12.56, 2.33], [4.03, 10.54, 3.51], [4.03, 12.97, 4.65], [5.36, 10.94, 5.8], [4.03, 8.92, 6.94], [4.03, 11.35, 8.09], [5.37, 9.32, 9.23], [5.37, 11.75, 10.36], [4.03, 9.75, 11.53], [4.03, 12.16, 12.6], [5.39, 10.14, 13.87], [4.03, 12.15, 15.15], [4.03, 9.75, 16.22], [5.37, 11.75, 17.39], [5.37, 9.31, 18.52], [4.03, 11.35, 19.66], [4.03, 8.92, 20.81], [5.36, 10.94, 21.95], [4.03, 12.97, 23.1], [4.03, 10.54, 24.24], [5.37, 12.56, 25.42], [6.72, 8.11, 2.33], [5.38, 6.09, 3.51], [5.37, 8.51, 4.65], [6.72, 6.49, 5.8], [5.37, 4.46, 6.94], [5.37, 6.89, 8.08], [6.72, 4.86, 9.23], [6.72, 7.3, 10.36], [5.37, 5.27, 11.55], [5.37, 7.72, 12.6], [6.69, 5.68, 13.87], [5.37, 7.71, 15.15], [5.37, 5.27, 16.2], [6.72, 7.3, 17.39], [6.72, 4.86, 18.52], [5.37, 6.89, 19.67], [5.37, 4.46, 20.81], [6.72, 6.49, 21.95], [5.37, 8.51, 23.1], [5.38, 6.09, 24.24], [6.72, 8.11, 25.42], [8.06, 12.56, 2.33], [6.72, 10.54, 3.51], [6.72, 12.97, 4.65], [8.06, 10.94, 5.79], [6.72, 8.91, 6.94], [6.72, 11.35, 8.08], [8.06, 9.32, 9.24], [8.06, 11.75, 10.36], [6.72, 9.73, 11.55], [6.72, 12.17, 12.6], [8.06, 10.12, 13.87], [6.72, 12.17, 15.15], [6.72, 9.73, 16.2], [8.06, 11.75, 17.39], [8.06, 9.32, 18.51], [6.72, 11.35, 19.67], [6.72, 8.92, 20.81], [8.06, 10.94, 21.96], [6.72, 12.97, 23.1], [6.72, 10.54, 24.24], [8.06, 12.56, 25.42], [9.4, 8.11, 2.33], [8.06, 6.09, 3.51], [8.06, 8.51, 4.65], [9.41, 6.48, 5.79], [8.06, 4.46, 6.94], [8.06, 6.89, 8.09], [9.41, 4.88, 9.23], [9.43, 7.3, 10.39], [8.06, 5.29, 11.53], [8.06, 7.7, 12.6], [9.31, 5.58, 13.87], [8.05, 7.7, 15.15], [8.06, 5.29, 16.22], [9.43, 7.3, 17.36], [9.41, 4.87, 18.52], [8.06, 6.89, 19.66], [8.06, 4.46, 20.81], [9.41, 6.48, 21.96], [8.06, 8.51, 23.1], [8.06, 6.09, 24.24], [9.4, 8.11, 25.42], [10.75, 12.56, 2.33], [9.4, 10.54, 3.51], [9.4, 12.97, 4.65], [10.75, 10.94, 5.8], [9.41, 8.92, 6.94], [9.4, 11.35, 8.09], [10.75, 9.33, 9.26], [10.75, 11.75, 10.38], [9.42, 9.71, 11.55], [9.38, 12.18, 12.59], [10.75, 10.37, 13.87], [9.38, 12.18, 15.16], [9.41, 9.71, 16.2], [10.75, 11.75, 17.37], [10.75, 9.33, 18.5], [9.4, 11.35, 19.66], [9.41, 8.92, 20.81], [10.75, 10.94, 21.96], [9.4, 12.97, 23.1], [9.4, 10.54, 24.24], [10.75, 12.56, 25.42], [1.34, 3.36, 13.97]], "top_of_the_easiest_route_A": [[1.34, 3.24, 0.0], [2.69, 1.21, 1.27], [2.69, 1.21, 26.48], [2.69, 7.7, 0.0], [4.03, 5.67, 1.27], [4.03, 5.67, 26.48], [4.03, 12.15, 0.0], [5.38, 10.12, 1.27], [5.38, 10.12, 26.48], [5.38, 7.7, 0.0], [6.72, 5.67, 1.27], [6.72, 5.67, 26.48], [6.72, 12.15, 0.0], [8.06, 10.12, 1.27], [8.06, 10.12, 26.48], [8.06, 7.7, 0.0], [9.41, 5.67, 1.27], [9.41, 5.67, 26.48], [9.41, 12.15, 0.0], [10.75, 10.12, 1.27], [10.75, 10.12, 26.48], [2.68, 3.65, 2.33], [1.34, 1.62, 3.51], [1.33, 4.04, 4.65], [2.67, 2.02, 5.79], [1.33, -0.01, 6.94], [1.33, 2.42, 8.1], [2.67, 0.39, 9.22], [2.69, 2.81, 10.36], [1.33, 0.73, 11.52], [2.77, 1.04, 13.85], [1.39, 0.91, 16.16], [2.73, 2.86, 17.47], [2.71, 0.44, 18.54], [1.36, 2.45, 19.68], [1.36, 0.02, 20.82], [2.7, 2.04, 21.97], [1.35, 4.07, 23.11], [1.35, 1.64, 24.24], [2.69, 3.65, 25.43], [4.03, 8.1, 2.32], [2.68, 6.08, 3.51], [2.68, 8.5, 4.64], [4.01, 6.47, 5.79], [2.67, 4.45, 6.94], [2.67, 6.87, 8.08], [4.01, 4.85, 9.23], [4.0, 7.28, 10.36], [2.7, 5.26, 11.54], [2.66, 7.65, 12.61], [4.02, 5.65, 13.91], [2.72, 7.73, 15.17], [2.73, 5.37, 16.3], [4.07, 7.35, 17.4], [4.07, 4.9, 18.53], [2.7, 6.92, 19.68], [2.7, 4.48, 20.82], [4.04, 6.5, 21.96], [2.7, 8.52, 23.11], [2.69, 6.09, 24.24], [4.03, 8.11, 25.42], [5.37, 12.56, 2.33], [4.03, 10.54, 3.5], [4.02, 12.96, 4.64], [5.36, 10.93, 5.79], [4.01, 8.9, 6.93], [4.02, 11.33, 8.07], [5.35, 9.3, 9.23], [5.34, 11.74, 10.4], [4.01, 9.72, 11.55], [4.04, 12.13, 12.81], [5.4, 10.13, 13.89], [2.32, 12.21, 15.04], [4.04, 9.82, 16.19], [5.37, 11.78, 17.37], [5.4, 9.35, 18.53], [4.06, 11.37, 19.68], [4.05, 8.94, 20.82], [5.39, 10.95, 21.97], [4.04, 12.98, 23.11], [4.04, 10.55, 24.25], [5.38, 12.57, 25.42], [6.71, 8.1, 2.33], [5.37, 6.08, 3.5], [5.36, 8.5, 4.64], [6.7, 6.47, 5.79], [5.36, 4.45, 6.93], [5.35, 6.88, 8.07], [6.69, 4.84, 9.24], [6.68, 7.27, 10.36], [5.34, 5.24, 11.57], [5.32, 7.68, 12.61], [6.68, 5.64, 13.9], [5.39, 7.73, 15.15], [5.38, 5.27, 16.21], [6.74, 7.31, 17.39], [6.75, 4.87, 18.52], [5.4, 6.91, 19.68], [5.39, 4.47, 20.82], [6.74, 6.5, 21.95], [5.38, 8.52, 23.11], [5.38, 6.09, 24.24], [6.72, 8.11, 25.42], [8.06, 12.56, 2.33], [6.71, 10.54, 3.51], [6.71, 12.96, 4.64], [8.04, 10.93, 5.79], [6.7, 8.91, 6.93], [6.69, 11.34, 8.09], [8.03, 9.31, 9.22], [8.02, 11.75, 10.36], [6.68, 9.71, 11.54], [6.7, 12.14, 12.63], [8.07, 10.11, 13.9], [6.7, 12.17, 15.16], [6.72, 9.75, 16.21], [8.08, 11.75, 17.38], [8.08, 9.33, 18.51], [6.74, 11.37, 19.67], [6.73, 8.94, 20.82], [8.07, 10.96, 21.95], [6.73, 12.98, 23.11], [6.73, 10.55, 24.25], [8.06, 12.57, 25.42], [9.4, 8.1, 2.33], [8.06, 6.08, 3.5], [8.05, 8.5, 4.64], [9.4, 6.47, 5.79], [8.04, 4.44, 6.93], [8.03, 6.87, 8.06], [9.38, 4.85, 9.22], [9.34, 7.26, 10.31], [8.04, 5.26, 11.55], [7.93, 7.68, 12.62], [9.34, 5.59, 13.89], [8.08, 7.71, 15.16], [8.09, 5.29, 16.21], [9.46, 7.32, 17.36], [9.43, 4.89, 18.51], [8.09, 6.91, 19.66], [8.08, 4.48, 20.81], [9.42, 6.5, 21.96], [8.07, 8.52, 23.11], [8.07, 6.09, 24.24], [9.41, 8.11, 25.42], [10.74, 12.56, 2.33], [9.4, 10.54, 3.51], [9.4, 12.96, 4.64], [10.73, 10.93, 5.79], [9.39, 8.9, 6.94], [9.38, 11.33, 8.08], [10.73, 9.3, 9.24], [10.72, 11.71, 10.36], [9.34, 9.76, 11.52], [9.37, 12.14, 12.62], [10.77, 10.19, 13.94], [9.42, 12.18, 15.16], [9.45, 9.71, 16.2], [10.77, 11.79, 17.39], [10.76, 9.35, 18.53], [9.42, 11.37, 19.67], [9.42, 8.94, 20.82], [10.76, 10.96, 21.96], [9.41, 12.98, 23.1], [9.41, 10.55, 24.24], [10.75, 12.56, 25.42], [1.22, 3.23, 12.72]]}, "run_times": ["search for forms and paths on the learned potential PET-MAD, 14 runs (107 to 168 atoms): 2 to 3,054 s each on 8 vCPUs (AMD EPYC, Intel Xeon).", "search for forms and paths on the learned potential PET-MAD, 2 runs (167 to 169 atoms): 961 to 6,439 s each on 16 vCPUs (Intel Xeon).", "force constants on the learned potential PET-MAD, from which DFT's optimiser starts, 10 runs (167 to 168 atoms): 48 to 263 s each on 8 vCPUs (AMD EPYC, Intel Xeon).", "r²SCAN relaxations of forms, paths and saddles in the DFT code, 11 runs (167 to 168 atoms): 13 to 141 s each on one H100.", "r²SCAN single point, with a search for lower electronic states, in the DFT code, 17 runs (107 to 168 atoms): 34 to 103 s each on one H100.", "PBEsol stresses of the perfect crystal, for its lattice, in the DFT code (1 atoms): 6 s on 16 vCPUs (AMD EPYC).", "PBEsol single point, with a search for lower electronic states, in the DFT code, 6 runs (167 to 168 atoms): 29 to 37 s each on one H100.", "RPBE stresses of the perfect crystal, for its lattice, in the DFT code (1 atoms): 5 s on 16 vCPUs (AMD EPYC).", "RPBE single point, with a search for lower electronic states, in the DFT code, 5 runs (167 to 168 atoms): 33 to 39 s each on one H100.", "r²SCAN single point, with a search for lower electronic states, in the DFT code, 2 runs (108 to 168 atoms): 39 to 84 s each on one H200.", "RPBE single point, with a search for lower electronic states, in the DFT code (168 atoms): 39 s on one H200.", "r²SCAN relaxations of forms, paths and saddles in the DFT code, 5 runs (107 to 108 atoms): 278 to 689 s each on 8 vCPUs (AMD EPYC 9755).", "PBEsol single point, with a search for lower electronic states, in the DFT code, 4 runs (107 to 108 atoms): 139 to 526 s each on 8 vCPUs (AMD EPYC, AMD EPYC 9755).", "RPBE single point, with a search for lower electronic states, in the DFT code, 4 runs (107 to 108 atoms): 259 to 477 s each on 8 vCPUs (AMD EPYC, AMD EPYC 9755)."]}